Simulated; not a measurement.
{"formula": "Na3O(NO2)", "space_group": "I4cm", "property": "effective masses", "method": {"name": "r²SCAN without spin–orbit coupling or phonons, as the bare bands' conductivity masses, averaged over each edge's carriers at 300 K", "program": "The DFT code and BoltzTraP2 26.3.1"}, "notes": ["A carrier's mass is the harmonic mean over directions.", "The distance to the next band is the least at one k-point, among the states within 0.1 eV of the edge.", "Coordinates of k are in the reciprocal axes of the conventional cell.", "The remaining notes are on the crystal's structure and ground state.", "The gap in r²SCAN is typically 20 to 30% too narrow, by our tests."], "caution": "Some of these results are doubtful; see the notes after them.", "structure": {"cell": {"a": 6.323, "c": 9.068}, "sites": [["Na", "4a", 0, 0, 0], ["Na", "8c", 0.2035, 0.7035, 0.2424], ["N", "4b", 0.5, 0, 0.4534], ["O", "4a", 0, 0, 0.2523], ["O", "8c", 0.1188, 0.6188, 0.5288]], "relaxed_in": "r²SCAN", "starting_structure": "a guess, made by putting other elements into another crystal's structure, and relaxing or resizing it with learned potentials"}, "values": {"electron_mass_mₑ": 13, "electron_masses_by_direction_mₑ": {"in the ab plane": 12, "along c": 15}, "electron_density_of_states_mass_mₑ": 24, "effective_density_of_conduction_states_at_300_K_per_cm3": 3e+21, "conduction_bottom_at": "near k = (0.56, 0, 0)", "distance_to_the_next_conduction_band_eV": 0.0, "hole_mass_mₑ": 6.5, "hole_masses_by_direction_mₑ": {"in the ab plane": 6.0, "along c": 7.7}, "hole_density_of_states_mass_mₑ": 13, "effective_density_of_valence_states_at_300_K_per_cm3": 1.2e+21, "valence_top_at": "zone-boundary point k = (0.5, 0.5, 0)", "distance_to_the_next_valence_band_eV": 0.0}, "ground_state": {"method": "r²SCAN", "program": "dft", "energy_above_hull_meV_per_atom": 30, "magnetic_order": "none"}, "notes_on_the_results": {"notes": ["The conduction band comes within 0.02 eV of its bottom at the zone-boundary point k = (0.5, 0.5, 0) too.", "The gap of these bands, 1.25 eV, is well under HSE06's with spin–orbit coupling, 2.38, so their edges may be other states than the real ones, or have other shapes."], "on_the_method": {"known_error": "We have no test on bands as narrow as its electrons' and holes', whose masses depend strongly on the functional, and whose real carriers often hop as small polarons."}}, "run_times": {"this_property": ["r²SCAN single point with band energies (14 atoms, 75 k-points, bands at 40 k-points): 18 s on 4 vCPUs (Intel Xeon).", "r²SCAN single point with band energies, 4 runs (14 atoms, 75 k-points): from 18 s (bands at 213 k-points) to 32 s (bands at 235 k-points) on 16 vCPUs (Intel Xeon), summing to 89 s.", "BoltzTraP2, band interpolation and Boltzmann transport (14 atoms, 8 bands, 456 irreducible k-points): 10 s on 4 vCPUs (AMD EPYC).", "Together these used 26 vCPU-minutes."]}}